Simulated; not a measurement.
{"formula": "HfVAt6", "space_group": "P-31m", "property": "relaxed structure and formation energy", "method": {"name": "r²SCAN+rVV10", "program": "our DFT code", "known_error": "On crystals of molecules or chains in our tests, it missed measured formation enthalpies by 0.07 eV per atom and volumes by 3% on average."}, "notes": ["DFT took every step of the relaxation. No distortion of lower symmetry was looked for, except any that an order of spins or orbitals brings, so the crystal may be unstable against one.", "The values with spin–orbit coupling rest on a further run, with no atom moved and the spins started along c. All the others leave it out. In our tests on six compounds, our DFT code and VASP differed by 0.01 eV per atom on average in the coupling's effect on the formation energy.", "The hull is built from a list of measured and predicted phases of these elements, in the same method. Most of those were relaxed by a learned potential and then loosely by DFT, which in a few left the potential's cell as it was.", "Our list of phases has no other structure of this formula, so none was compared.", "Nearly all the compounds of At from which the hull is built are copies of like elements' compounds, so a missing competing phase is likelier than usual.", "Spin–orbit coupling, left out unless a result names it, is strong in At. In our r²SCAN tests it raised four astatides' formation energies by 0.2 eV per At atom, lowered KAtF₄'s by as much, and narrowed the astatides' gaps by up to 0.9 eV.", "Astatine has no stable isotope, so this crystal is radioactive.", "Its gap is called direct or indirect in the zone of the magnetic cell, which is twice as large as the crystal's primitive cell and folds its bands.", "Without a U, the gap in r²SCAN+rVV10 of a compound with moments on an open d shell can be several times too narrow.", "With spin–orbit coupling a gap in r²SCAN+rVV10 is usually too narrow, so it needn't be nearer the real one than the gap without.", "r²SCAN+rVV10 can choose the wrong magnetic order, or give one to a crystal that really has none."], "caution": "Some of these results are doubtful; see the notes after them.", "structure": {"cell": {"a": 7.357, "c": 6.821}, "sites": [["Hf", "1a", 0, 0, 0], ["V", "1b", 0, 0, 0.5], ["At", "6k", 0.3238, 0, 0.2523]], "relaxed_in": "r²SCAN+rVV10", "before_relaxation": {"source": "a guess, made by putting other elements into another crystal's structure, with its cell estimated from like compounds, by learned potentials and a fit to DFT's volumes", "space_group": "P-31m", "cell": {"a": 7.881, "c": 6.824}, "sites": [["Hf", "1a", 0, 0, 0], ["V", "1b", 0, 0, 0.5], ["At", "6k", 0.2966, 0, 0.2484]]}}, "values": {"formation_energy_eV_per_atom": -0.693, "energy_above_hull_meV_per_atom": 0, "band_gap_eV": 1.38, "gap_is_direct": false, "least_direct_gap_eV": 1.42, "density_g_per_cm3": 7.73, "volume_Å3_per_atom": 39.97, "magnetic_order": "antiferromagnetic", "kind_of_order_is_decided_in_this_method": true, "net_moment_μB_per_formula_unit": 0.0, "formation_energy_with_spin_orbit_eV_per_atom": -0.562, "band_gap_with_spin_orbit_eV": 0.85, "dimensions_of_bonding": 1, "is_polar": false, "nearest_neighbours_Å": {"V–At": 2.92, "Hf–At": 2.94}, "neighbours": {"Hf": "6 At at 2.94 Å and 2 V at 3.41 Å [HfAt₆ octahedron]", "V": "6 At at 2.92 Å and 2 Hf at 3.41 Å [VAt₆ octahedron]", "At": "1 V at 2.92 Å and 1 Hf at 2.94 Å (V–At–Hf 71°)"}, "lowest_mixture_of_other_formulas": [{"formula": "HfAt4", "space_group": "C2/c", "share_of_atoms": 0.625, "formation_energy_eV_per_atom": -0.733, "structure_is_by_analogy": true}, {"formula": "VAt2", "space_group": "P-3m1", "share_of_atoms": 0.375, "formation_energy_eV_per_atom": -0.581, "structure_is_by_analogy": true}], "energy_above_that_mixture_meV_per_atom": -17}, "notes_on_the_results": {"notes": ["The strongest bonds, judged by their lengths, form chains, and the shortest contact between those is At–At at 4.26 Å.", "The formation energy is relative to hcp Hf, bcc V and solid At₂ (a calculated form, as the solid has never been made).", "The relaxed crystal is itself among the listed phases, one built by analogy with a form of HfVI₆.", "Its band edges weren't searched for again with spin–orbit coupling, so its gap with that may be too wide."]}, "run_times": {"relaxation_and_ground_state": ["Our DFT code, r²SCAN+rVV10 single point, 4 runs: from 30 s (8 atoms, 4×4×4 k-mesh, light settings) to 97 s (8 atoms, 36 k-points, spin-polarised) on 4 vCPUs (Intel Xeon), summing to 4.4 min.", "Our DFT code, r²SCAN+rVV10 single point, 3 runs (spin-polarised): from 34 s (8 atoms, 192 k-points) to 59 s (16 atoms, 32 k-points, light settings) on 16 vCPUs (Intel Xeon), summing to 2.1 min.", "Our DFT code, r²SCAN+rVV10 relaxation, unconverged (8 atoms, 80 k-points, spin-polarised, 30 steps): 8.9 min on 16 vCPUs (Intel Xeon).", "Our DFT code, r²SCAN+rVV10 relaxation, 4 runs (spin-polarised): from 79 s (8 atoms, 80 k-points, 2 steps) to 4.0 min (16 atoms, 18 k-points, 13 steps) on 16 vCPUs, summing to 8.6 min.", "Our DFT code, r²SCAN+rVV10 single point with band energies, 4 runs (16 atoms, spin-polarised): from 59 s (12 k-points, bands at 8 k-points) to 99 s (75 k-points, bands at 29 k-points) on 16 vCPUs, summing to 4.8 min.", "Our DFT code, r²SCAN+rVV10+SOC single point with band energies (16 atoms, 12 k-points, bands at 8 k-points): 7.0 min on 16 vCPUs (Intel Xeon).", "Together these used 8.7 vCPU-hours."]}}